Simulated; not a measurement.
{"formula": "Cs3Rb2AtO6", "space_group": "C2/m", "property": "band gap", "method": {"name": "HSE06, without phonons or spin–orbit coupling, but for the values that name the coupling", "program": "dft", "known_error": "In our tests on 150 semiconductors to which it gave 1 to 4 eV, HSE06 missed the measured gap by 0.3 eV on average, and was up to about 1 eV too narrow in ionic ones."}, "notes": ["The change that spin–orbit coupling makes to the gap is from HSE06 made self-consistent with it.", "Coordinates of k are in the reciprocal axes of the conventional cell.", "The remaining notes are on the crystal's structure and ground state.", "Nearly all the compounds of At from which the hull is built are copies of like elements' compounds, so a missing competing phase is likelier than usual.", "Spin–orbit coupling, left out unless a result names it, is strong in At. In our r²SCAN tests it raised four astatides' formation energies by 0.2 eV per At atom, lowered KAtF₄'s by as much, and narrowed the astatides' gaps by up to 0.9 eV."], "values": {"band_gap_eV": 2.61, "gap_type": "direct", "valence_top_at": "Γ", "conduction_bottom_at": "Γ", "least_direct_gap_eV": 2.61, "band_gap_with_spin_orbit_eV": 2.65, "least_direct_gap_with_spin_orbit_eV": 2.65}, "structure": {"cell": {"a": 6.906, "b": 11.884, "c": 6.858, "beta": 108.8}, "sites": [["Cs", "2a", 0, 0, 0], ["Cs", "4g", 0, 0.3269, 0], ["Rb", "4h", 0, 0.1659, 0.5], ["At", "2d", 0, 0.5, 0.5], ["O", "4i", 0.3246, 0, 0.6877], ["O", "8j", 0.1799, 0.3797, 0.6771]], "relaxed_in": "r²SCAN", "starting_structure": "a guess, made by putting other elements into another crystal's structure, with its cell estimated from like compounds, by learned potentials and a fit to DFT's volumes"}, "ground_state": {"method": "r²SCAN", "program": "dft", "energy_above_hull_meV_per_atom": 0, "band_gap_eV": 1.58, "band_gap_with_spin_orbit_eV": 1.61, "magnetic_order": "none"}, "notes_on_the_results": {"notes": ["The valence bands are as high at the zone-boundary point k = (0, 0, 0.5), to within 0.01 eV."]}, "run_times": {"this_property": ["HSE06 single point with band energies (12 atoms, 36 k-points, bands at 4 k-points): 17 s on 16 vCPUs (AMD EPYC).", "HSE06 single point (12 atoms, 18 k-points): 9 s on 16 vCPUs (AMD EPYC).", "HSE06+SOC single point (12 atoms, 18 k-points): 2.2 min on 16 vCPUs (AMD EPYC).", "Together these used 43 vCPU-minutes."]}}